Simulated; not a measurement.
{"material": "P4₂/mnm TaO₂(100) on I-42m Cu₂CdGeSe₄(103)", "family": "metals on semiconductors and insulators", "design": {"substrate": "Cu2CdGeSe4", "film": "TaO2", "fit": 1}, "method": "One abrupt interface between two stoichiometric slabs in vacuum, at 0 K, with the film strained to the substrate. Indices are on the axes of each space group's standard setting. Each crystal was relaxed beforehand in r²SCAN+rVV10 in VASP. The learned potential PET-MAD ranked its faces and endings, and with D3 chose the arrangement, and but for magnetic metals and some other magnets set the film's thinning and inner displacements and each slab's far face, which DFT holds as they are. r²SCAN+rVV10 in our DFT code (PAW, 480 eV, dipole correction) relaxed up to 6 Å on each side of the interface, and the same atoms of each slab alone, for up to three pairs of endings. The values are those of the pair with the highest work of separation less the cost of its two cuts, which is the potential's less what the bare slabs gain in DFT. That pair's bare film is then compared, by its shape, with a table, made once beforehand, of the substrates that this library's calculations relaxed for the same cut of its face. Here the most like of them lies clearly above the lowest in a cell that tiles this one, of those with no more paired anions. So the film is also started from that lowest slab, strained to fit, and relaxed and run in the same way as the search's. It ends 0.07 J/m² lower, so the work of separation, the film's bare levels and the dipole are that film's. Band edges are those of the unstrained bulk crystals in HSE06, plus any spin–orbit shift, lined up by the atoms' potentials in each slab's middle, and followed to the interface along any field there. The spin–orbit shifts of Cu₂CdGeSe₄ are HSE06's own, on that build. They're how far the whole zone's edges move, against the mean potential, when the coupling is turned on.", "check_against_measurements": {"summary": "The barriers were compared with published measurements on 249 pairs, whatever face was measured and with a pair's two barriers related by its measured gap, and were 0.45 eV off for electrons and 0.53 for holes (root mean square), with the largest misses on wide gaps. Their differences between two substrates under one metal beat predicting none, though for electrons only narrowly without the gaps of over 5 eV, but those between two metals on one substrate didn't: they were 0.44 eV off against 0.38, though 70% of those measured at 0.2 eV or more had the right sign. The works were compared with those of 62 pairs, mostly from liquid drops on ceramics or glass and then raised by 28% (the median by which the solid metals' calculated surface energies exceed their liquids' measured surface tensions), and were 0.76 J/m² too high on average, most of all on nitrides, SiC and diamond, and their differences were worse than predicting none (1.04 against 0.54 J/m²). The dipole is unchecked. Where two metals' barriers were calculated to differ by 0.65 eV or more, the measured difference was typically a third of that, so a ranking of metals is the calculation's, and may not hold in real contacts. The 25 electron barriers that were calculated at 0.6 eV or less, with 1.5 eV or more for holes, were 0.5 eV too low on average. About a fifth of the library was added after this comparison: most of its magnets, ordered alloys and semimetals, every crystal of over 24 atoms, and those with Pr, Nd or a noble gas. Eleven electron barriers with those metals, seven of them Cr's, were then 0.77 eV off, or 0.43 without Cr on BN, which was 2.2 eV too low. Three more were stopped unfinished.", "properties": {"electron barrier": {"bar": "missed, with an error in a change of substrate of 0.63 eV, against a bar of 0.40 and 1.31 for predicting no change", "least_change_taken_as_resolved": "0.65 eV"}, "hole barrier": {"bar": "missed, with an error in a change of substrate of 0.80 eV, against a bar of 0.40 and 1.71 for predicting no change", "least_change_taken_as_resolved": "0.8 eV"}}, "failed": {"a barrier's change between two metals on one substrate": "an error of 0.44 eV, against a bar of 0.40 and 0.38 for predicting no change", "work of separation": "an error in a change of 1.04 J/m², against a bar of 0.45 and 0.54 for predicting no change"}}, "known_limit": "Against measurements of liquid metals on crystals with a gap, this method's works of separation did worse than predicting no change. They are those of ideal, clean faces, and can be many times the measured ones, above all on diamond, SiC and nitrides. Our DFT code often warns that a k-mesh, which is shifted off Γ, lacks the crystal's symmetry. For 107 bulk crystals with that warning, the HSE06 gaps were within 0.1 eV of VASP's. Its effect on the slabs is untested.", "warnings": ["Nothing tests how far the two crystals would react in time, or whether this interface could be grown. Other faces, endings or oxygen contents can give very different values."], "caution": "Some of these results are doubtful; see the notes after them.", "substrate": {"formula": "Cu2CdGeSe4", "space_group": "I-42m", "lattice_lengths_A": [5.754, 5.754, 11.037], "face": "(103)", "cells_in_the_ending": 1, "outer_planes_before_relaxing": "Se, Ge at 0.5 Å, CuSe at 1.2 Å, Se at 1.7 Å", "on_the_relaxed_bare_face": "each element's outermost atom lies at a depth of 0.0 Å for Se, 1.1 Å for Ge, 1.9 Å for Cu and 1.9 Å for Cd", "hse06_gap_eV": 0.81, "r2scan_rvv10_gap_without_spin_orbit_coupling_eV": 0.17, "spin_orbit_coupling_included": true, "bare_ionisation_energy_eV": 5.55, "bare_electron_affinity_eV": 4.74}, "film": {"formula": "TaO2", "space_group": "P4_2/mnm", "lattice_lengths_A": [4.948, 4.948, 2.853], "face": "(100)", "cells_in_the_ending": 1, "outer_planes_before_relaxing": "O, Ta at 1.1 Å, O at 2.1 Å, O at 2.5 Å", "on_the_relaxed_bare_face": "each element's outermost atom lies at a depth of 0.0 Å for O and 1.0 Å for Ta", "note": "The lattice lengths are the unstrained crystal's, and the bare levels the strained film's.", "bare_work_function_eV": 4.38}, "fit": "4 cells of TaO₂(100) on 1 of Cu₂CdGeSe₄(103), with [001] along [010], in 58.9 Å² and 124 atoms; the film is strained by +3.5% and +0.8% in the plane and −3.2% along its normal", "values": {"electron_barrier_eV": -0.18, "hole_barrier_eV": 0.98, "work_of_separation_J_per_m2": 0.74, "shortest_distance_across_A": 2.36, "interface_dipole_eV": -0.18}, "standard_errors": {"electron_barrier_eV": 0.2, "hole_barrier_eV": 0.2, "interface_dipole_eV": 0.2}, "definitions": {"electron_barrier_eV": "The substrate's conduction edge less the Fermi level.", "hole_barrier_eV": "The Fermi level less the substrate's valence edge.", "work_of_separation_J_per_m2": "The energy to part the interface into two relaxed slabs, with the film still strained.", "shortest_distance_across_A": "The shortest distance between an atom of the substrate and one of the film.", "interface_dipole_eV": "How far joining raises the film's levels against the substrate's, from where a common vacuum level puts them.", "standard_errors": "Rough allowances for tied endings, a field in a slab, charge in r²SCAN's bands or a semimetal's gap on the k-mesh. They aren't statistical, and leave out the method's own error."}, "search": ["the learned potential PET-MAD, with D3's dispersion, relaxed 32 placings of 2 pairs of endings, and has a work of separation of 0.74 J/m² for this one, against its own bare slabs", "Cu₂CdGeSe₄ ends, before relaxing and in one cell of its face, in Se, Ge at 0.5 Å, CuSe at 1.2 Å, Se at 1.7 Å", "TaO₂ ends, before relaxing and in one cell of its face, in O, Ta at 1.1 Å, O at 2.1 Å, O at 2.5 Å"], "other_endings": ["with Cu₂CdGeSe₄ ending in Cu, Se at 0.3 Å, Cd at 0.8 Å, Se at 1.2 Å, the search's own cells rank 0.17 J/m² behind in the same DFT, and that pair was taken no further"], "bonding": "shortest distance across 2.36 Å (Ta–Se, the film's atom first); contacts within 1.17 times their covalent radii and 0.7 Å of both atoms' shortest: Ta–Se 3.4 per nm² at 2.36–2.73 Å", "structure": {"cell_A": [[5.754, 0.0, 0.0], [-2.877, 10.245, 0.0], [0.0, 0.0, 50.4]], "symbols": "Cu Se Cd Se Cu Se Ge Se Cu Se Cd Se Cu Se Ge Se Cu Se Cd Se Cu Se Ge Se Cu Se Cd Se Cu Se Ge Se Cu Se Cd Se Cu Se Ge Se Cu Se Cd Se Cu Se Ge Se Cu Se Cd Se Cu Se Ge Se Cu Se Cd Se Cu Se Ge Se O Ta O O Ta O O Ta O O Ta O O Ta O O Ta O O Ta O O Ta O O Ta O O Ta O O Ta O O Ta O O Ta O O Ta O O Ta O O Ta O O Ta O O Ta O O Ta O O Ta O", "substrate_atoms": 64, "positions_from_the_learned_potential_A": [[0.03, 5.64, 7.52], [1.67, 4.28, 6.81], [0.47, 2.1, 7.81], [1.87, 0.05, 7.2], [-2.47, 9.2, 8.53], [-1.74, 6.76, 8.31], [2.91, 4.66, 8.81], [4.13, 2.65, 9.33], [2.57, 0.67, 9.38], [1.47, 9.23, 9.97], [0.01, 7.03, 10.32], [1.54, 4.91, 10.78], [-0.04, 3.11, 11.07], [1.33, 1.15, 11.38], [2.88, 9.47, 11.89], [-1.55, 7.54, 12.44], [2.88, 5.56, 12.67], [4.43, 3.76, 13.02], [2.88, 1.65, 13.44], [1.55, 9.78, 13.87], [0.0, 7.98, 14.22], [1.33, 5.99, 14.45], [0.0, 4.07, 14.99], [1.33, 2.15, 15.54], [-0.0, 0.16, 15.77], [-1.33, 8.61, 16.12], [2.88, 6.49, 16.54], [4.43, 4.38, 16.97], [2.88, 2.58, 17.32], [4.2, 0.6, 17.55], [0.0, 8.92, 18.09], [1.33, 7.0, 18.64], [-0.0, 5.01, 18.87], [1.55, 3.21, 19.22], [-0.0, 1.1, 19.64], [-1.33, 9.23, 20.07], [2.88, 7.43, 20.42], [4.2, 5.45, 20.65], [2.88, 3.52, 21.19], [4.2, 1.6, 21.74], [-0.0, 9.86, 21.97], [1.55, 8.06, 22.32], [0.0, 5.95, 22.74], [1.55, 3.83, 23.17], [0.0, 2.04, 23.52], [1.33, 0.05, 23.75], [2.88, 8.37, 24.29], [-1.55, 6.45, 24.84], [2.88, 4.46, 25.07], [4.42, 2.64, 25.4], [2.82, 0.59, 25.86], [1.48, 8.71, 26.28], [-0.15, 6.94, 26.72], [1.26, 4.91, 26.79], [0.02, 2.93, 27.36], [1.29, 0.96, 27.98], [2.64, 9.36, 28.32], [-1.39, 7.62, 28.69], [3.11, 5.29, 28.67], [4.49, 3.22, 29.27], [3.18, 1.28, 29.32], [1.4, 9.74, 30.45], [0.99, 7.5, 29.11], [1.42, 4.84, 30.84], [2.92, 8.31, 43.59], [-1.39, 8.0, 42.33], [0.04, 1.67, 41.51], [-1.39, 9.49, 41.14], [0.05, 0.29, 39.99], [1.49, 1.41, 38.99], [2.92, 9.04, 38.72], [-1.39, 8.0, 37.61], [0.04, 1.77, 36.58], [-1.39, 9.43, 36.3], [0.2, 0.34, 35.22], [1.49, 1.5, 34.14], [2.83, 9.21, 33.69], [-1.41, 7.99, 33.2], [-0.0, 2.18, 31.94], [0.04, 3.19, 43.59], [1.48, 2.87, 42.33], [0.04, 6.79, 41.51], [1.48, 4.37, 41.14], [0.05, 5.41, 39.99], [1.49, 6.54, 38.99], [0.05, 3.92, 38.72], [1.49, 2.87, 37.61], [0.04, 6.91, 36.56], [1.48, 4.31, 36.26], [0.19, 5.48, 35.21], [1.49, 6.65, 34.05], [0.01, 4.03, 33.75], [1.5, 3.23, 32.53], [-0.13, 7.36, 31.95], [0.04, 8.31, 43.59], [1.48, 8.0, 42.33], [2.92, 1.67, 41.51], [1.48, 9.49, 41.14], [2.93, 0.29, 39.99], [4.36, 1.41, 38.99], [0.05, 9.04, 38.72], [1.49, 8.0, 37.61], [2.93, 1.77, 36.58], [1.48, 9.49, 36.2], [2.78, 0.34, 35.22], [4.36, 1.31, 34.29], [0.11, 9.22, 33.67], [1.47, 8.18, 32.52], [3.01, 2.23, 31.9], [2.92, 3.19, 43.59], [4.36, 2.87, 42.33], [2.92, 6.79, 41.51], [4.36, 4.37, 41.14], [2.93, 5.41, 39.99], [-1.39, 6.54, 38.99], [2.92, 3.92, 38.72], [4.36, 2.87, 37.61], [2.93, 6.91, 36.57], [4.37, 4.38, 36.2], [2.78, 5.48, 35.21], [-1.4, 6.49, 34.31], [2.98, 4.03, 33.75], [4.38, 2.73, 33.1], [3.09, 7.44, 31.88]], "relaxed_positions_A": [[0.03, 5.64, 7.52], [1.67, 4.28, 6.81], [0.47, 2.1, 7.81], [1.87, 0.05, 7.2], [-2.47, 9.2, 8.53], [-1.74, 6.76, 8.31], [2.91, 4.66, 8.81], [4.13, 2.65, 9.33], [2.57, 0.67, 9.38], [1.47, 9.23, 9.97], [0.01, 7.03, 10.32], [1.54, 4.91, 10.78], [-0.04, 3.11, 11.07], [1.33, 1.15, 11.38], [2.88, 9.47, 11.89], [-1.55, 7.54, 12.44], [2.88, 5.56, 12.67], [4.43, 3.76, 13.02], [2.88, 1.65, 13.44], [1.55, 9.78, 13.87], [0.0, 7.98, 14.22], [1.33, 5.99, 14.45], [0.0, 4.07, 14.99], [1.33, 2.15, 15.54], [0.0, 0.16, 15.77], [-1.33, 8.61, 16.12], [2.88, 6.49, 16.54], [4.43, 4.38, 16.97], [2.88, 2.58, 17.32], [4.2, 0.6, 17.55], [0.0, 8.92, 18.09], [1.33, 7.0, 18.64], [0.0, 5.01, 18.87], [1.55, 3.21, 19.22], [0.0, 1.1, 19.64], [-1.33, 9.23, 20.07], [2.88, 7.43, 20.42], [4.2, 5.45, 20.65], [2.88, 3.52, 21.19], [4.2, 1.6, 21.74], [0.0, 9.86, 21.97], [1.55, 8.06, 22.32], [0.0, 5.95, 22.74], [1.55, 3.83, 23.17], [0.0, 2.04, 23.52], [1.33, 0.05, 23.75], [2.88, 8.37, 24.29], [-1.55, 6.45, 24.84], [2.88, 4.46, 25.07], [4.42, 2.64, 25.39], [2.84, 0.58, 25.86], [1.5, 8.71, 26.28], [-0.12, 6.94, 26.71], [1.28, 4.91, 26.8], [0.02, 2.95, 27.36], [1.28, 0.98, 27.95], [2.66, 9.36, 28.34], [-1.42, 7.6, 28.63], [3.07, 5.28, 28.78], [4.5, 3.2, 29.29], [3.11, 1.3, 29.36], [1.38, 9.76, 30.42], [0.97, 7.56, 29.18], [1.39, 4.94, 30.9], [2.9, 8.32, 43.61], [-1.42, 8.0, 42.35], [0.02, 1.67, 41.53], [-1.42, 9.49, 41.16], [0.02, 0.29, 40.01], [1.46, 1.42, 39.01], [2.9, 9.04, 38.74], [-1.42, 8.0, 37.63], [-0.03, 1.79, 36.59], [-1.42, 9.45, 36.35], [0.17, 0.34, 35.25], [1.47, 1.49, 34.16], [2.82, 9.19, 33.74], [-1.43, 7.98, 33.17], [0.01, 2.18, 31.94], [0.02, 3.19, 43.61], [1.46, 2.88, 42.35], [0.02, 6.8, 41.53], [1.46, 4.37, 41.16], [0.02, 5.42, 40.01], [1.46, 6.54, 39.01], [0.02, 3.92, 38.74], [1.46, 2.88, 37.63], [-0.01, 6.93, 36.57], [1.45, 4.31, 36.31], [0.17, 5.47, 35.23], [1.47, 6.66, 34.05], [-0.03, 4.0, 33.77], [1.47, 3.26, 32.55], [-0.15, 7.37, 31.92], [0.02, 8.32, 43.61], [1.46, 8.0, 42.35], [2.89, 1.67, 41.53], [1.46, 9.49, 41.16], [2.9, 0.29, 40.01], [4.34, 1.42, 39.01], [0.02, 9.04, 38.74], [1.46, 8.0, 37.63], [2.95, 1.79, 36.59], [1.46, 9.46, 36.26], [2.74, 0.34, 35.26], [4.33, 1.3, 34.27], [0.06, 9.19, 33.73], [1.45, 8.11, 32.59], [2.96, 2.23, 31.88], [2.9, 3.19, 43.61], [4.34, 2.88, 42.35], [2.89, 6.8, 41.53], [4.34, 4.37, 41.16], [2.9, 5.42, 40.01], [-1.42, 6.54, 39.01], [2.9, 3.92, 38.74], [4.34, 2.88, 37.63], [2.93, 6.92, 36.58], [4.34, 4.37, 36.25], [2.75, 5.46, 35.23], [-1.43, 6.49, 34.27], [2.97, 3.99, 33.79], [4.35, 2.69, 33.08], [3.05, 7.45, 31.86]], "largest_force_eV_per_A": 0.068}, "notes_on_the_results": {"warnings": ["The Fermi level has reached r²SCAN's own conduction band, whose carriers hold it back, so the barriers are less sure. The edges are read just behind the relaxed atoms.", "A negative barrier's size isn't reliable, since the edges were corrected after the charge had settled, and the k-mesh misses the band's extremum. It means that there is little or no barrier, and that the other is about the gap.", "The joined cell has rearranged, moving an atom of Ge in Cu₂CdGeSe₄ by 1.7 Å, and another search could end elsewhere.", "The crystals have begun to react or mix, and the values include that. These atoms have lost at least half of their shortest bonds to their own crystal, and are bonded to the other: 1 Se of Cu₂CdGeSe₄ (from Ge to Ta).", "The joined cell is the search's own, and wasn't started again from the lower bare film, so it may not be the lowest. A lower one would have a higher work, and could have another line-up and dipole.", "The comparison with measurements had each search's own bare slabs and joined cell, so it doesn't test a work that is found this way.", "The comparison with measurements had no search of the whole zone, and took every spin–orbit shift from r²SCAN, so it doesn't test how the edges of Cu₂CdGeSe₄ are found here."]}, "run_times": ["structure search with the learned potential PET-MAD and D3 (124 atoms): 293 s on 16 vCPUs (AMD EPYC).", "r²SCAN+rVV10 potentials and edges of a bulk crystal in our DFT code (8 atoms): 15 s on 16 vCPUs (AMD EPYC).", "HSE06 band edges of a bulk crystal in our DFT code (8 atoms): 19 s on 16 vCPUs (AMD EPYC).", "r²SCAN+rVV10 relaxation of a slab in our DFT code, 5 runs (60 to 124 atoms): 78 to 736 s each on 16 vCPUs (AMD EPYC, Intel Xeon).", "r²SCAN+rVV10 single point of a slab in our DFT code, 5 runs (60 to 124 atoms): 64 to 721 s each on 16 vCPUs (AMD EPYC, Intel Xeon).", "r²SCAN+rVV10 relaxation of the film that starts from the table's slab in our DFT code (60 atoms): 62 s on 16 vCPUs (Intel Xeon).", "r²SCAN+rVV10 single point of the film that starts from the table's slab in our DFT code (60 atoms): 79 s on 16 vCPUs (Intel Xeon).", "HSE06 band edges of Cu₂CdGeSe₄, at listed points and over the zone, in our DFT code (8 atoms): 17 s on 16 vCPUs (AMD EPYC).", "HSE06 band edges of Cu₂CdGeSe₄ over the zone, without and with spin–orbit coupling, each started from r²SCAN, in our DFT code (8 atoms): 133 s on 16 vCPUs (Intel Xeon)."]}